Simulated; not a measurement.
{"series": "The slip by 1/6[1 1 -2] on (1 1 1), in the glide set in zinc-blende BAs, by normal strain", "what_changes": "the normal strain", "about": "These values are gathered from the members' own records, and the series may have further members that aren't given here. A pair of members is compared in the methods that have both. The methods disagree on it if two put it in opposite orders, each by more than any stated margin, and it's otherwise too close to tell if one is within that margin. Signs are counted likewise. A percentage is null where the mean size is within the margin. Agreement between methods doesn't show that they're right.", "quantities": [{"quantity": "the highest energy on the straight path, in mJ/m²", "methods_and_checks": [{"for": ["−3% of normal strain", "+3% of normal strain"], "about": "r²SCAN relaxed a member in our DFT code, with plane waves and PAW, and any other functional is a single point on that structure, scaled to its own volume but for HSE06 and TASK. The strain lies along the normal, with the plane's lattice held. Every functional's energy is at r²SCAN's constant normal stress, and counts the work done against that, which is most of the strain's effect, so their agreement on it says little. The energy of slip hasn't been checked against measurements. The effect of strain or of carriers hasn't been checked against measurements."}, {"for": ["none"], "about": "r²SCAN relaxed a member in our DFT code, with plane waves and PAW, and any other functional is a single point on that structure, scaled to its own volume but for HSE06 and TASK. The energy of slip hasn't been checked against measurements."}], "members": [{"member": "−3% of normal strain", "r2SCAN": 2696.0, "HSE06": 2826.0, "PBEsol": 2597.0, "LDA": 2668.0}, {"member": "none", "r2SCAN": 2486.0, "HSE06": 2615.0, "PBEsol": 2378.0, "LDA": 2448.0}, {"member": "+3% of normal strain", "r2SCAN": 2314.0, "HSE06": 2442.0, "PBEsol": 2195.0, "LDA": 2265.0, "r2SCAN in VASP": 2314.0}], "agreement": {"margin": 5.0, "all methods": {"on_each_member's_sign": {"agree": 3, "disagree": 0}, "on_each_pair's_order": {"agree": 3, "disagree": 0}}, "HSE06 against r2SCAN": {"on_each_member's_sign": {"agree": 3, "disagree": 0}, "on_each_pair's_order": {"agree": 3, "disagree": 0}, "mean_difference": 129.0, "mean_absolute_difference_as_percent_of_the_mean_size": 5.2, "mean_absolute_difference_in_changes_between_members_as_percent_of_their_mean_size": 0.5}, "PBEsol against r2SCAN": {"on_each_member's_sign": {"agree": 3, "disagree": 0}, "on_each_pair's_order": {"agree": 3, "disagree": 0}, "mean_difference": -109.0, "mean_absolute_difference_as_percent_of_the_mean_size": 4.3, "mean_absolute_difference_in_changes_between_members_as_percent_of_their_mean_size": 5.2}, "LDA against r2SCAN": {"on_each_member's_sign": {"agree": 3, "disagree": 0}, "on_each_pair's_order": {"agree": 3, "disagree": 0}, "mean_difference": -38.3, "mean_absolute_difference_as_percent_of_the_mean_size": 1.5, "mean_absolute_difference_in_changes_between_members_as_percent_of_their_mean_size": 5.5}}}]}